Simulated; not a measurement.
{"reaction": "RuCl4 + AlH3 → RuHCl3 + AlH2Cl", "what": "Exchange of ligands in the gas: Cl on Ru changes places with H on the Al of AlH3.", "about": "One reaction of two uncharged molecules in the gas. The first is a precursor for atomic layer or chemical vapour deposition, a fragment of one or the product of its earlier exchanges, and the other a co-reactant, etchant, by-product or radical that it may meet. Such reactions run where doses overlap, and are only analogues of those on a surface. The reaction was listed by rule, so the same pair may react faster in another way, and its molecules may never have been made. Each is taken as a monomer, though some, such as BH3 and many of Al's, dimerise. Formulas show which atoms are joined, and no multiple bonds.", "method": {"program": "PySCF 2.15.1, in Gaussian basis sets with density fitting. Elements beyond Kr have scalar-relativistic core potentials, and lighter ones no relativity.", "search": "The learned potential OrbMol-v2 searched each molecule's shapes, conformers and spins. It sought the path from random guesses with the bonds half made, and by drawing the free molecules together, and followed each saddle down on both sides. Isomers of one complex are taken to interconvert freely.", "structures": "The lowest few forms of each molecule and the lowest path's saddles were relaxed in ωB97X-D3(BJ), in def2-TZVP with def2-SVP on C and H. So were that path's intermediates, and the reactants' complex and the deepest one where the potential binds them by over 34 kJ/mol, in one whole spin. That functional also gave the harmonic vibrations (by finite differences), the dipoles, the Mayer bond orders and the Hirshfeld charges, whose free atoms are spherical, spin-restricted Hartree–Fock ones. A structure that is marked as repeated is ωB97X-V's instead, as are its vibrations.", "energies": "Single points on those structures in def2-TZVPD, with no counterpoise correction. ωB97M-V is the main method, and each molecule has the spin that is lowest in it. Open shells are unrestricted, and so is a singlet saddle, pair's complex or molecule with a partly filled d shell, where ωB97X-D3(BJ) finds that lower. Those states were tested for stability only in that functional, from which the others start. The d⁰ molecules of Cr, Ru and Os were tested too, unless a doubt says otherwise, but are taken as open shells only where all four functionals prefer that by 8 kJ/mol or more, since exact exchange favours it. Other singlet molecules are restricted and untested. r²SCAN has no exact exchange, and usually puts barriers too low. Spin–orbit coupling is left out, but for the levels of free O, OH and halogen atoms, which are from separate first-order PBE0 runs in our DFT code.", "CCSD(T)": "On restricted Hartree–Fock orbitals with a frozen core, in def2-TZVPP, plus MP2's change on going to def2-QZVPP. It isn't extrapolated to a complete basis. Transition metals' outer s and p shells, and the d shells of Ga to Br and In to I, are correlated in these valence bases with no counterpoise correction, which overbinds their saddles and complexes (by up to 26 kJ/mol, or 39%, in a few tests in MP2).", "thermal_terms": "Ideal gases at 1 bar, of rigid rotors with unscaled harmonic vibrations, each in one conformer. The entropy of modes under about 100 cm⁻¹ is damped by Grimme's formula. All the methods share these terms.", "rates": "Transition-state theory from the free reactants over each saddle, with Eckart's tunnelling. That is in series with their meeting, as hard spheres 5 Å across, and with the products' parting, by detailed balance with such a meeting (or for a single product, with its falling apart at kT/h). They're forward rates, in the limit of high pressure, with any complex in a steady state. An error of 10 kJ/mol changes one eightfold at 300 °C. The shared entropies' error can be tenfold too, and isn't in the spread."}, "known_errors": ["Against measurements on small molecules, ωB97M-V missed three of our five marks. Its reaction enthalpies are off by 7 kJ/mol on average (8%) in 27 cases with no transition metal, which passed, and by 20 (24%) in 14 with one, which missed. Its 16 rates of abstraction are off threefold on average, which passed. Its 12 other rates are off twentyfold, and their changes between like cases by 106%, which missed. The worst are its only two of transition metals: Ti(NMe2)4 with NH3 is ten million times too slow, for no known reason, and Fe(CO)4 with H2, which changes spin, 20,000 times too fast. Its 20 activation energies are off by 7 kJ/mol (42%), which missed. In that order CCSD(T), which lacks that Ti case, is off by 6%, 16%, elevenfold, eightfold and 21%. Four more cases have no calculated rate. Nearly all the rates are of silanes and germanes, and none is of Mo, W, Ru, Rh or Ir, nor of an exchange between centres, a silylation, an addition to an oxo or a transfer of O.", "In 47 random cases with a rate, most of them small, a separate search from other random starts gave one over ten times higher in 1 (2%), by 300,000 times, and over ten times lower in 2.", "DFT refines only the potential's lowest saddle for a stage, unless that fails. "], "molecules": {"RuCl4": {"spin": "singlet", "other_spins_over_it_kJ_mol": {"quintet": {"ωB97M-V": 25.2, "PW6B95-D3(BJ)": 20.9, "PBE0-D3(BJ)": 6.1, "r²SCAN-D4": -11.8}, "triplet": {"ωB97M-V": 33.0, "PW6B95-D3(BJ)": 28.4, "PBE0-D3(BJ)": 22.0, "r²SCAN-D4": 18.0}}, "reacting_bonds": ["Ru–Cl 2.16 Å, order 1.10"], "charges_e": ["Ru +0.51"], "dipole_D": 0.01, "symmetry_number": 12}, "AlH3": {"spin": "singlet", "reacting_bonds": ["Al–H 1.59 Å, order 0.95"], "charges_e": ["Al +0.49"], "dipole_D": 0.0, "symmetry_number": 6}, "RuHCl3": {"spin": "singlet", "other_spins_over_it_kJ_mol": {"triplet": {"ωB97M-V": 3.0, "PW6B95-D3(BJ)": 1.9, "PBE0-D3(BJ)": -4.0, "r²SCAN-D4": -6.3}}, "reacting_bonds": ["Ru–H 1.52 Å, order 0.95"], "charges_e": ["Ru +0.44"], "dipole_D": 0.09, "symmetry_number": 3}, "AlH2Cl": {"spin": "singlet", "reacting_bonds": ["Al–Cl 2.10 Å, order 1.18"], "charges_e": ["Al +0.52"], "dipole_D": 1.3, "symmetry_number": 2}}, "reaction_enthalpy_at_298_K_kJ_mol": {"ωB97M-V": -149.7, "PW6B95-D3(BJ)": -140.0, "PBE0-D3(BJ)": -142.6, "r²SCAN-D4": -136.9, "CCSD(T)": -156.0, "range": "19.1 kJ/mol, 13% of their mean size", "signs": "agree"}, "of_which_zero_point_kJ_mol": 7.5, "reaction_entropy_at_298_K_J_mol_K": 23.2, "ωB97M-V_reaction_free_energy_at_1_bar_kJ_mol": {"100 °C": -158.7, "200 °C": -161.5, "300 °C": -164.4, "400 °C": -167.3}, "paths": [{"whole_spin": "singlet", "tries": 64, "path": "The lowest found. A lower one may exist.", "stages": [{"repeated": "So it was repeated in ωB97X-V, which gave any structure and vibrations here.", "no_barrier": "On the potential the free reactants can fall together into the products' complex with no barrier. ωB97X-V single points at 24 places on that approach, from -7 to -243 kJ/mol over those molecules in their lowest spins (with the zero of the first run), show none over 4 kJ/mol, though one between two of them wouldn't show, and that functional and basis tend to bind more than ωB97M-V does."}], "lowest_complexes_found": [{"what": "the products' complex", "enthalpy_over_the_free_reactants_at_298_K_kJ_mol": {"ωB97M-V": -320.4, "PW6B95-D3(BJ)": -304.0, "PBE0-D3(BJ)": -310.5, "r²SCAN-D4": -299.8, "range": "20.6 kJ/mol, 7% of their mean size", "signs": "agree"}, "entropy_at_298_K_J_mol_K": -129.8, "parting": ["Ru–Cl 4.17 Å, order 0.00", "Al–H 3.29 Å, order 0.00"], "forming": ["Ru–H 1.52 Å, order 0.83", "Al–Cl 2.08 Å, order 1.22"], "other_bonds_between_the_two": ["Ru–Al 2.60 Å, order 0.43", "Ru–H 1.57 Å, order 0.71", "Cl–Al 2.17 Å, order 0.82"], "charge_on_the_first_reactants_atoms_e": -0.26}]}], "rates": {"no_saddle": "The methods enter only by the reaction's free energy, so their agreement says nothing of the rate's error.", "°C": [100, 200, 300, 400], "log10_rate_constant_cm3_per_molecule_and_s": {"hard spheres": [-9.4, -9.3, -9.3, -9.2]}, "ωB97M-V_log10_chance_per_collision": [0.0, 0.0, 0.0, 0.0], "ωB97M-V_limited_at_300_°C_by": "the reactants' meeting, so this is only a ceiling, and the need to line up can make the real rate far lower"}, "doubts": ["Some of these results are doubtful; see the notes after them."], "notes_on_the_results": {"doubts": ["RuCl4 is lower as a quintet in r²SCAN-D4 (12 kJ/mol), but every method's values are for the singlet.", "RuHCl3 is lower as a triplet in PBE0-D3(BJ) (4 kJ/mol) and r²SCAN-D4 (6 kJ/mol), but every method's values are for the singlet.", "At 100 °C and 1 bar a complex's free energy in ωB97M-V is 113 kJ/mol under both the free reactants' and the products'. So once collisions have cooled it the pair can be held there, and the products may come far more slowly than this rate, which counts only free reactants."]}, "run_times": ["search over shapes, conformers and spins, with the learned potential OrbMol-v2, 4 runs (4 to 5 atoms): 13 to 31 s each on 4 vCPUs (AMD EPYC, Intel Xeon).", "ωB97X-D3(BJ) relaxations and vibrations, and single points in four functionals, in PySCF, 2 runs (5 atoms): 2,444 to 3,400 s each on 16 vCPUs (AMD EPYC).", "ωB97X-D3(BJ) relaxations and vibrations, and single points in four functionals, in PySCF, 2 runs (4 atoms): 15 to 25 s each on 4 vCPUs (AMD EPYC).", "search for a reaction's path, with the learned potential OrbMol-v2 (9 atoms): 214 s on 16 vCPUs (AMD EPYC).", "ωB97X-D3(BJ) single points along a path, and a saddle search from its top, in PySCF (9 atoms): 5,701 s on 8 vCPUs (AMD EPYC).", "ωB97X-V single points along a path, in PySCF (9 atoms): 1,637 s on 32 vCPUs (AMD EPYC).", "ωB97X-D3(BJ) relaxation of a complex, its vibrations, and single points in four functionals, in PySCF (9 atoms): 796 s on 8 vCPUs (AMD EPYC).", "CCSD(T) in a triple-zeta basis, and MP2 in that and a quadruple-zeta one, in PySCF, 2 runs (5 atoms): 322 to 392 s each on 8 vCPUs (AMD EPYC).", "CCSD(T) in a triple-zeta basis, and MP2 in that and a quadruple-zeta one, in PySCF, 2 runs (4 atoms): 7 to 17 s each on 4 vCPUs (AMD EPYC)."]}